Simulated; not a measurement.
{"formula": "Ti2V2In", "space_group": "I4/mmm", "property": "orbital make-up of the electronic states", "method": {"name": "r²SCAN, with Löwdin's projections of the states", "program": "our DFT code", "known_error": "In our tests on 61 crystals, our DFT code and VASP agreed within 0.05 eV on a centre and 1 point on a share nine times in ten, but another choice of orbitals often changes a share by 10 to 60% of itself, and typically moves a centre by 0.1 eV, or by 0.3 for an early metal's d and 0.7 for a metal's p."}, "notes": ["Our DFT code projects the states on free atoms' orbitals, made orthogonal by Löwdin's method, and our own script averages over energy, so counts and shares are approximate.", "A shell's centre is the mean energy of the middle 80% of its filled states, over all its element's atoms, and its marks are the means around their 10% and 90% points. Its count includes its share of the bonds, so a formally empty shell has one too.", "Energies are from the Fermi level, and states are counted down to −17 eV. A shell may have gaps between its marks, so its centre is a mean and needn't be a level. Weight in a distant band can pull a mark far out, and the centre too.", "Densities of states are of both spins, and are converged to about 5%, except beside narrow peaks and in dips. Those at the Fermi level are averaged over about 0.1 eV, so beside a steep edge they take in its tail.", "The rest of the states lies in shells that aren't named, such as most elements' outer s, or in no orbital, as between the atoms. Most metals' empty p shells aren't projected on, so their neighbours' counts and shares take in part of that weight.", "These states are calculated without spin–orbit coupling, which would split In 5p.", "The remaining notes are on the crystal's structure and ground state.", "r²SCAN can give a metal moments that are too large, or that the real one lacks, and can choose the wrong order.", "r²SCAN's large moments on V made several metals' volumes over 5% too large in our tests."], "values": {"filled_shells": {"Ti 3d": {"electrons_per_atom": 2.9, "centre_eV": -1.51, "lower_mark_eV": -3.3, "upper_mark_eV": -0.4}, "V 3d": {"electrons_per_atom": 3.9, "centre_eV": -1.48, "lower_mark_eV": -2.6, "upper_mark_eV": -0.5}, "In 5s": {"electrons_per_atom": 1.2, "centre_eV": -6.2, "lower_mark_eV": -8.5, "upper_mark_eV": -2.9}, "In 5p": {"electrons_per_atom": 2.6, "centre_eV": -2.84, "lower_mark_eV": -6.4, "upper_mark_eV": -0.8}}, "states_at_the_fermi_level_per_eV_per_atom": 0.87, "mean_states_per_eV_per_atom_in_ranges_from_the_fermi_level": {"−1.5 to 0 eV": 1.21, "−0.3 to 0 eV": 0.72, "0 to 0.3 eV": 0.82, "0 to 1.5 eV": 1.1}, "shares_at_the_fermi_level_percent": {"Ti 3d": 49, "V 3d": 38, "In 5p": 4, "the rest": 8}, "states_at_the_fermi_level_per_eV_per_atom_of_its_element": {"Ti 3d": 1.08, "V 3d": 0.84, "In 5s": 0.011, "In 5p": 0.19}}, "structure": {"cell": {"a": 3.242, "c": 15.95}, "sites": [["Ti", "4e", 0, 0, 0.3841], ["V", "4e", 0, 0, 0.208], ["In", "2a", 0, 0, 0]], "relaxed_in": "r²SCAN", "starting_structure": "a guess, made by putting other elements into another crystal's structure, and relaxing or resizing it with learned potentials"}, "ground_state": {"method": "r²SCAN", "program": "our DFT code", "energy_above_hull_meV_per_atom": 17, "magnetic_order": "antiferromagnetic"}, "notes_on_the_results": {"notes": ["Within 1.5 eV of the Fermi level the density of states, per eV and atom and averaged over about 0.1 eV, is highest (2.27) at −1.30 eV. It stays above half of that from −1.63 to −1.02 eV, which reaches beyond those 1.5 eV. Within 1.5 eV of the Fermi level it is lowest (0.64) at −0.15 eV."]}, "run_times": {"this_property": ["Our DFT code, r²SCAN single point with density of states (10 atoms, 363 k-points, 2,000-point k-mesh for the density of states, spin-polarised): 25 s on 16 vCPUs (AMD EPYC)."]}}